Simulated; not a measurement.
{"formula": "PaSc2Co2", "space_group": "Immm", "property": "plasma frequency and Fermi velocity", "method": {"name": "r²SCAN", "program": "The DFT code and BoltzTraP2 26.3.1", "known_error": "In our tests on 28 metals, its plasma frequencies missed the measured ones by 13% in the median and were mostly too high, most of all in the magnets Fe and FeSn, at 1.7 and 2.6 times the measured."}, "notes": ["BoltzTraP2 interpolated the bands from 372 irreducible k-points. The sums over the Fermi surface are at 300 K, without spin–orbit coupling. The plasma frequency is Drude's, unscreened. All electrons are taken to have one mean free path λ, which isn't calculated. Correlations that make electrons heavier are left out.", "In reality an actinide's 5f bands are much changed by spin–orbit coupling and by correlation, which are left out, so these figures are only a rough guide wherever those bands reach the Fermi level.", "The remaining notes are on the crystal's structure and ground state.", "Few compounds of Pa have been made, so a missing competing phase is likelier than usual.", "DFT can miss strong correlation in the 5f bands of protactinium, so the real states at the Fermi level may be quite different."], "structure": {"cell": {"a": 3.472, "b": 5.843, "c": 8.947}, "sites": [["Pa", "2a", 0, 0, 0], ["Sc", "4j", 0.5, 0, 0.3079], ["Co", "4h", 0, 0.2124, 0.5]], "relaxed_in": "r²SCAN", "starting_structure": "a guess, made by putting other elements into another crystal's structure, and relaxing or resizing it with learned potentials"}, "values": {"plasma_frequency_eV": 3.68, "rms_fermi_velocity_1e5_m_per_s": 3.23, "resistivity_times_mean_free_path_1e-16_ohm_m2": 12.8, "lowest_plasma_frequency_eV": 1.85, "highest_plasma_frequency_eV": 4.54, "resistivity_times_mean_free_path_along_best_axis_1e-16_ohm_m2": 8.25, "resistivity_times_mean_free_path_along_worst_axis_1e-16_ohm_m2": 38.6}, "ground_state": {"method": "r²SCAN", "program": "dft", "energy_above_hull_meV_per_atom": 0, "magnetic_order": "none"}, "notes_on_the_results": {"notes": ["The plasma frequency is 4.54 eV along a, 4.06 along b and 1.85 along c, with a root mean square of 3.68. On their own k-mesh, these sums have 0.90 states per eV and atom at the Fermi level.", "The resistivity times λ is 8.25 × 10⁻¹⁶ Ω m² along a, 11.6 along b and 38.6 along c, with a harmonic mean of 12.8."]}, "run_times": {"this_property": ["r²SCAN single point with band energies, 3 runs (5 atoms, 576 k-points): from 23 s (bands at 144 k-points) to 37 s (bands at 320 k-points) on 4 vCPUs (Intel Xeon), summing to 84 s.", "BoltzTraP2, band interpolation and Boltzmann transport, 2 runs (5 atoms, 5 bands): 5 s (372 irreducible k-points) and 6 s (144 irreducible k-points) on 4 vCPUs (AMD EPYC).", "Together these used 6.3 vCPU-minutes."]}}